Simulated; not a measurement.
{"property": "local vibrational modes of a defect", "host": "silicon", "formula": "Si", "defect": "Se on a site of Si paired with an interstitial F", "symbol": "Se_Si–F_i", "charge": "+1", "space_group_of_the_host": "Fd-3m", "series": ["Local modes of an interstitial F paired with another defect, in silicon", "Local modes of Se_Si–F_i in silicon, by charge", "Local modes of Se_Si–F_i(+1) across hosts"], "method": "Every value is calculated by DFT, and not measured, in the plane-wave PAW program VASP 6.6.1, and is in the meta-GGA r²SCAN unless it's under another method's name. The cell has 216 sites, on the lattice of r²SCAN in our DFT code, with one mean-value k-point, a cutoff of 500 eV and the PAW files F_GW_new, Se_GW and Si. Its charge has a uniform background, and its forces no correction for that. Each run began with a rough one in PBEsol, from neutral atoms, whose mismatch in charge can set off a BRMIX warning there. The form and spin that it starts from were the lowest at this charge in HSE06, in a search of many sites, shapes and spins in our DFT code, on an earlier build, in which this charge is stable for some Fermi levels. That leaves out states whose carrier spreads into the host's bands. Such a search misses a lower form in about 4% of cases. r²SCAN relaxed that start, and moved the light atom (F#1) by ±0.02 Å along three axes. The other force constants began as the perfect supercell's in r²SCAN, with guessed springs for new bonds. Those that a local mode needs were then calculated, by further moves along it, until at least 95% of it lay along calculated moves. That analysis is by our own code. To compare methods, r²SCAN, the screened hybrid HSE06 and the GGAs PBEsol and RPBE were each set to relax the defect in a cell of 64 sites with one k-point, and to move it there along the highest of those modes, up to three (only the highest of a degenerate set), allowing for a small change in their shape. All keep that one lattice. Each method's own would change its values. There is no dispersion term, spin–orbit coupling, temperature or zero-point expansion of the lattice.", "lab_check": "For modes of heavier atoms, r²SCAN passed a check against 45 measured lines in semiconductors, with none in an oxide. It found no mode for one. Its harmonic values of the rest were 2.0% off on average and 9% at worst, and its changes between defects in one host were 8% off, with the right sign in 269 of the 270 that were over 3%. HSE06 was about 2% off, and PBEsol and RPBE 3 to 4% too low. Over both H and heavier atoms, 45 isotope shifts were 4.6% off. Most of the measured lines were read in abstracts, reviews and tables, and no mode in a gap of the host's bands was among them.", "known_error": "In four defects in silicon, a 2×2×2 k-mesh changed the local modes in this cell by at most 1.3%. But it changed the two of H beside Pt by 6% and 25%, and H beside Ag didn't converge on it, so a defect with a deep level and a soft bond can be much further off. Harder PAW files at 950 eV changed 115 defects' modes by 0.5% on average and 7% at most. Moving every atom changed three defects' by at most 0.2%. A mode near a band's edge can count as local in one cell and not in another, and one can be missed if it's weakly localised, above all in a gap, or if it lies mostly on a displaced neighbour. Under 1,000 cm⁻¹ HSE06's values, which come from its forces, are now and then rough. ", "definitions": "A local mode here lies outside the perfect crystal's phonon bands (over 1% above their top, or in a gap and 2.5% clear of them), and has at least 30% of its kinetic energy on the light atoms and their neighbours. The defect's other atoms may have modes of their own, which are given apart, and only where they were calculated and lie over 2% above the bands. The point group is that of the atoms within about 3 Å of the defect, to 0.05 Å. Modes that it makes degenerate are given as one, at their mean, since the cell's shape and its k-points can split them, and can lower the point group too. Wavenumbers are harmonic unless they're called anharmonic, and are for each element's commonest isotope. Whether a mode shows in infrared absorption or Raman scattering isn't calculated. A light atom's force constants and own wavenumbers are with every other atom held, along its three principal axes, and aren't lines of a spectrum. Its quartiles are those of the wavenumbers among which its kinetic energy along that axis is shared once all atoms move. Inside the host's bands these are rough, since they rest mostly on the perfect crystal's force constants, and are no sharp lines. A small v is a vacancy.", "structure_in_r²SCAN": {"shape": "One Se lies between the sites, with 6 Si at 2.40 to 3.07 Å and 1 F at 2.51 Å. One F lies between the sites, with 1 Si at 1.62 Å. A 4-fold site of Si is empty, 1.28 Å from the Se and 1.25 Å from the F. Those two atoms are 2.51 Å apart.", "point_group": "C1", "atoms_Å": {"F#1": "0.000 0.000 0.000", "Si#2": "0.935 -1.114 -0.716", "Se#3": "-1.417 1.173 1.704"}, "largest_force_left_eV/Å": 0.005}, "electrons_in_r²SCAN": {"net_spin_μB": 0, "least_gap_within_one_spin_at_the_k_point_eV": 1.0, "energies_of_other_net_spins_above_it_unrelaxed_with_64_sites_and_one_k_point_eV": {"2 μB": 1.22}}, "top_of_the_host's_phonon_bands_in_r²SCAN": "519 cm⁻¹, from the force constants of a perfect cell of 216 sites.", "local_modes": [{"r²SCAN_wavenumber_cm⁻¹": 817, "degeneracy": 1, "lies": "57% above the host's phonon bands", "motion": "It mainly stretches Si#2–F#1.", "shares_of_its_kinetic_energy": {"F#1": 0.63, "Si#2": 0.37}, "moves_for_a_longest_of_1": {"F#1": "-0.58 0.66 0.48", "Si#2": "0.36 -0.44 -0.27"}, "changes_of_bonds_with_those_moves": {"F#1–Si#2": 1.63}, "direction_of_F#1's_move": "8° from a ⟨111⟩ direction", "isotopes_in_r²SCAN": [{"change": "³⁰Si in place of ²⁸Si at Si#2", "wavenumber_cm⁻¹": 807, "shift_cm⁻¹": -10.1}], "by_method_with_64_sites_and_one_k_point_cm⁻¹": {"r²SCAN": 824, "HSE06": 833, "PBEsol": 777, "RPBE": 775}, "methods'_range_as_%_of_their_mean": 7.2}], "light_atoms_in_r²SCAN": [{"atom": "F#1", "neighbours_Å": {"Si#2": 1.621}, "principal_axes": [{"axis": "-0.58 0.65 0.49", "force_constant_eV/Å²": 31.1, "own_wavenumber_cm⁻¹": 667, "quartiles_cm⁻¹": [290, 820, 820]}, {"axis": "-0.20 -0.70 0.69", "force_constant_eV/Å²": 1.17, "own_wavenumber_cm⁻¹": 129, "quartiles_cm⁻¹": [40, 40, 160]}, {"axis": "0.79 0.30 0.54", "force_constant_eV/Å²": 0.72, "own_wavenumber_cm⁻¹": 102, "quartiles_cm⁻¹": [0, 0, 110]}]}], "bonds_by_method_with_64_sites_and_one_k_point_Å": {"F#1–Si#2": {"r²SCAN": 1.619, "HSE06": 1.614, "PBEsol": 1.637, "RPBE": 1.641}}, "host_crystal": {"primitive_cell_Å": ["0.0000 2.7221 -2.7221", "-2.7221 -2.7221 0.0000", "0.0000 2.7221 2.7221"], "supercell_matrices": {"216 sites": [[-3, -6, -3], [-3, 0, 3], [-3, 0, -3]], "64 sites": [[-2, -4, -2], [-2, 0, 2], [-2, 0, -2]]}}, "run_times": ["r²SCAN relaxation, force constants and local modes, in VASP, in the main cell (217 atoms): 7,906 s on 32 vCPUs (Intel Xeon).", "r²SCAN relaxation and displacements, in VASP, in the small cell (65 atoms): 399 s on 16 vCPUs (AMD EPYC).", "HSE06 relaxation and displacements, in VASP, in the small cell (65 atoms): 818 s on 16 vCPUs (AMD EPYC).", "PBEsol relaxation and displacements, in VASP, in the small cell (65 atoms): 154 s on 16 vCPUs (Intel Xeon).", "RPBE relaxation and displacements, in VASP, in the small cell (65 atoms): 134 s on 16 vCPUs (AMD EPYC).", "r²SCAN single point at another spin, in VASP, in the small cell (65 atoms): 52 s on 16 vCPUs (AMD EPYC)."]}